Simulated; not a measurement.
{"property": "structure and energy of a dislocation's core", "host": "ZnS", "host_structure": "zinc-blende", "dislocation": "Frank partial of vacancy type", "burgers_vector": "1/3⟨111⟩, 3.11 Å long", "line": "⟨110⟩", "fault_plane": "{111}", "form": "another bonding, which relaxed from the start '5/7 ring, with every atom fourfold' (rings as seen along the line)", "series": "The Frank partial of vacancy type by host and by form, and the dislocations of ZnS.", "cell": "A periodic cell of 308 atoms, 7.6 Å long along the line, has two straight dislocations of opposite sign, joined by a ribbon of intrinsic stacking fault. Each lies 16 Å from the nearest other, and the cell was strained to cancel its mean stress, except along the line. The two cores are chemically unlike, and can carry opposite charges, which shifts each one's electrostatic potential.", "method": "Plane-wave PAW DFT, at 0 K, with no vibrations or spin–orbit coupling. Every run has a cutoff of 330 eV (the middle of its fade, and below the program's default for many elements) and Gaussian smearing of 0.01 eV. r²SCAN relaxed the structures, at its own lattice. The values in HSE06 and a dielectric-dependent r²SCAN hybrid (18.4% exact exchange, which is 1/ε∞ in r²SCAN) are single points on those. Each supercell's energy follows the DFT code's search for lower electronic states, magnetic ones included. Forces are under 0.005 eV/Å on a 1×1×2 k-mesh that is shifted by a quarter step. The final energies and bands are on Γ-centred meshes, of 1×1×6 in r²SCAN, and 1×1×4 in HSE06 and the dielectric-dependent r²SCAN hybrid.", "search": "Classical potentials, fitted to other crystals of this sort or to this one, relaxed 7346 starts from elasticity, some after heating. DFT relaxed 3 of their low or well-known forms. The learned potential PET-MAD then relaxed 320 random leaps from the lowest, and DFT relaxed 3 of its other forms. Only neutral, stoichiometric cells of this period were tried.", "definition": "Energies are for each Å of one dislocation, as the mean of the two. The excess is over the same atoms in the perfect crystal, and depends on this cell. The core's energy is that less the array's anisotropic elastic energy and the fault's, such that a lone dipole of width d along x has 2 E_core + 2 K ln(d/b) + γd. So it depends on the choice of b as the core's radius. The excess volume is the cell's over the crystal's for the same atoms, at the crystal's length along the line. Forms are compared by the core's energy, with r²SCAN's elastic and fault energies in every method.", "known_errors": "This kind of calculation missed its check against measurements. Only 4 of 11 HSE06 level depths were within a factor of 1.5 (median error 61%), and those of partials in CdTe, ZnSe and GaN, which charge each other in these cells, were 680–850% too deep. r²SCAN matched 9 of 11 imaged forms, no better than guessing, missing AlN's edge and GaN's mixed core. Two spacings in CdTe were 1% and 11% too wide. Energies and bond lengths are unchecked. For the lowest forms of 12 partials and Lomer dislocations, a cell with 1.8 times the atoms changed the core's energy by 0.005 eV/Å (2%) on average, and the array's HSE06 gap by 0.05 eV (5%). Split and metallic cores can change several times as much. In 19 random cases, twice as many leaps from another seed found a lower form twice, by up to 0.015 eV/Å (4%), and once missed the first search's, by 0.07 eV/Å (12%). In 58 tests of r²SCAN, PBEsol and RPBE on small cells, these settings gave forces within 0.5% of those at 600 eV with the default cores.", "excess_energy_eV_per_ang": {"r²SCAN": 1.07, "HSE06": 1.057, "dielectric-dependent r²SCAN hybrid": 1.104}, "agreement": "They span 0.047 eV/Å, or 4% of their mean size.", "in_r²SCAN": {"core_energy_eV_per_ang": 0.906, "elastic_energy_eV_per_ang": 0.155, "prefactor_K_eV_per_ang": 0.26, "fault_energy_mJ_per_m2": 12, "excess_volume_ang3_per_ang": 0.7, "crystal": {"lattice_ang": {"a": 5.39}, "stiffness_GPa": {"C11": 107, "C12": 64, "C44": 50}}}, "forms": {"energy_over_r²SCAN's_lowest_form_eV_per_ang": {"a bonding that a classical potential proposed": {"r²SCAN": 0.0, "HSE06": 0.0, "dielectric-dependent r²SCAN hybrid": 0.0}, "another bonding, which relaxed from the start '5/7 ring, with every atom fourfold' (rings as seen along the line)": {"r²SCAN": 0.012, "HSE06": 0.011, "dielectric-dependent r²SCAN hybrid": 0.012}}, "agreement": "No method puts another form more than 0.005 eV/Å below r²SCAN's lowest.", "caution": "Some of these results are doubtful; see the notes after them.", "notes_on_the_results": {"caution": ["The forms' two cores ended from 21 to 24 Å apart along x. The elastic term makes up for that only roughly: one 60° core of Si differed by 0.06 eV/Å (18%) between 17 and 21 Å."]}}, "Kohn_Sham_levels": {"about": "In eV above the perfect crystal's valence edge, as the potential at the atoms farthest from the cores places it, and at the mesh's k-points. They include the shifts from the array's strain and its fault. Where has_gap is false, bands overlap or are partly filled. bands has up to four filled and four empty ones that reach into the gap (in a magnetic cell each is one spin's), each as its lowest and highest level, its filling, and at its end nearest mid-gap its shares within 2.3 bonds of the Zn core and the S core (where an even spread gives 0.12).", "r²SCAN": {"crystal's_gap": 2.71, "highest_filled_level": 0.71, "lowest_empty_level": 2.46, "has_gap": true}, "HSE06": {"crystal's_gap": 3.38, "highest_filled_level": 0.96, "lowest_empty_level": 3.12, "has_gap": true, "bands": [[0.18, 0.34, 1.0, 0.91, 0.0], [0.38, 0.46, 1.0, 0.0, 0.95], [0.42, 0.46, 1.0, 0.0, 0.95], [0.78, 0.96, 1.0, 0.96, 0.0], [3.12, 4.13, 0.0, 0.58, 0.04]]}, "dielectric-dependent r²SCAN hybrid": {"crystal's_gap": 3.95, "highest_filled_level": 0.93, "lowest_empty_level": 3.65, "has_gap": true}}, "structure_in_r²SCAN": {"about": "z is along the line, and y normal to {111}. The atoms nearest to a core are given as element, x, y and z in Å from its middle, and Löwdin charge in e (less the cell's mean). Atoms count as bonded within 1.2 times the crystal's bond, and like ones that share no unlike neighbour within 1.22 times their covalent radii's sum and 1.4 bonds (1.5 if both lack a neighbour). A core is named after the element of most of its oddly bonded atoms.", "cell_ang": [[21.05, -19.89, -1.96], [18.79, 19.89, 1.63], [0.0, 0.0, 7.62]], "Zn core": {"period_ang": 7.62, "in_7.62_ang_of_line": {"rings_of_3_4_5_or_7_atoms": {"5": 3, "7": 5}, "atoms_without_their_four_usual_neighbours": {"Zn bonded to 2 S and 1 Zn": 2, "Zn bonded to 2 S and 2 Zn": 2}}, "shortest_and_longest_bonds_ang": {"Zn–S": [2.26, 2.49], "Zn–Zn": [2.37, 2.57]}, "least_and_greatest_bond_angle_deg": [70, 154], "least_and_greatest_Voronoi_volume_percent_over_the_crystal's": [-8.8, 9.1], "electron's_potential_energy_around_it_over_the_far_atoms'_eV": -0.0, "atoms": ["Zn -0.59 -0.55 5.87 0.70", "Zn -0.53 -0.67 2.56 0.81", "S 1.04 -1.26 7.56 -1.22", "Zn -1.30 1.07 4.29 0.78", "Zn -1.33 1.13 1.22 0.76", "S 1.32 -1.45 3.74 -1.22", "Zn 2.17 -0.22 5.69 1.17", "Zn 2.19 -0.21 1.82 1.17", "S 2.11 2.26 1.97 -1.18", "S 2.11 2.27 5.78 -1.17", "S -2.14 -2.31 2.10 -1.24", "S -2.17 -2.30 5.87 -1.25", "S -3.36 0.56 0.16 -1.24", "S -1.15 3.20 0.22 -1.21", "S -1.18 3.32 3.99 -1.22", "Zn 1.14 3.37 3.89 1.19", "Zn 1.16 3.37 0.08 1.19", "S -3.55 0.57 3.94 -1.25", "Zn -3.29 -1.72 0.19 1.21", "Zn -3.36 -1.71 3.99 1.20", "Zn 1.06 -3.73 0.04 1.19", "Zn 1.13 -3.86 3.85 1.20"]}, "S core": {"period_ang": 3.81, "in_7.62_ang_of_line": {"rings_of_3_4_5_or_7_atoms": {"5": 2, "7": 6}, "atoms_without_their_four_usual_neighbours": {"S bonded to 1 S and 2 Zn": 4}}, "shortest_and_longest_bonds_ang": {"Zn–S": [2.26, 2.47], "S–S": [2.07, 2.07]}, "least_and_greatest_bond_angle_deg": [87, 126], "least_and_greatest_Voronoi_volume_percent_over_the_crystal's": [-8.7, 9.3], "electron's_potential_energy_around_it_over_the_far_atoms'_eV": 0.03, "atoms": ["S 0.04 0.55 6.56 -0.61", "S 0.03 0.55 2.75 -0.61", "S 0.79 -0.99 5.39 -0.61", "S 0.79 -0.99 1.58 -0.61", "Zn -2.01 1.14 5.69 1.18", "Zn -2.01 1.14 1.88 1.18", "Zn 1.75 2.07 3.28 1.20", "Zn 1.76 2.07 7.10 1.20", "S -3.01 0.10 3.88 -1.17", "S -3.01 0.10 0.07 -1.17", "Zn 3.04 -0.61 5.43 1.21", "Zn 3.04 -0.61 1.63 1.21", "Zn 0.49 -3.16 6.04 1.19", "Zn 0.49 -3.16 2.23 1.19", "S 2.96 1.65 5.22 -1.22", "S 2.97 1.65 1.41 -1.22", "Zn -2.83 -2.36 3.95 1.19", "Zn -2.83 -2.36 0.14 1.19", "S -1.82 -3.39 5.86 -1.19", "S -1.83 -3.40 2.05 -1.19", "S -1.83 3.58 5.60 -1.19", "S -1.83 3.58 1.79 -1.19", "S 4.02 -1.39 7.35 -1.20", "S 4.02 -1.39 3.54 -1.20", "S 1.58 -4.04 0.24 -1.19", "S 1.58 -4.04 4.05 -1.19"]}}, "run_times": ["r²SCAN relaxations of a clean dipole's atoms and cell, in the DFT code, 6 runs (308 to 312 atoms): 867 to 2,387 s each on 16 vCPUs (AMD EPYC).", "r²SCAN single point of a clean dipole, with a search for lower electronic states, in the DFT code (308 atoms): 23 s on one H200.", "HSE06 single point of a clean dipole, with a search for lower electronic states, in the DFT code (308 atoms): 52 s on one H100.", "dielectric-dependent r²SCAN hybrid single point of a clean dipole, with a search for lower electronic states, in the DFT code (308 atoms): 67 s on one H200.", "r²SCAN relaxations of the stacking fault alone, in the DFT code (12 atoms): 55 s on 8 vCPUs (AMD EPYC).", "a search for other forms of the cores, with the learned potential PET-MAD, 2 runs (308 to 312 atoms): 587 to 790 s each on 16 vCPUs (AMD EPYC).", "r²SCAN single point of the perfect supercell, with a search for lower electronic states, in the DFT code (336 atoms): 23 s on one H200.", "HSE06 single point of the perfect supercell, with a search for lower electronic states, in the DFT code (336 atoms): 43 s on one H200.", "dielectric-dependent r²SCAN hybrid single point of the perfect supercell, with a search for lower electronic states, in the DFT code (336 atoms): 67 s on one H200."]}